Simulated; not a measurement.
{"formula": "CsSi3As3", "space_group": "Pbam", "property": "band gap", "method": {"name": "HSE06, without phonons or spin–orbit coupling, but for the values that name the coupling", "program": "dft", "known_error": "In our tests on 150 semiconductors to which it gave 1 to 4 eV, HSE06 missed the measured gap by 0.3 eV on average, and was up to about 1 eV too narrow in ionic ones."}, "notes": ["HSE06's band edges were sought on its k-mesh, at points where the ground state's bands lie at or near their edges, and where its own levels pointed to a narrower gap. So a place that symmetry doesn't fix is usually taken from those bands, and is only rough.", "Coordinates of k are in the reciprocal axes of the conventional cell."], "values": {"band_gap_eV": 1.85, "gap_type": "indirect, but nearly direct", "valence_top_at": "near k = (0.33, 0, 0.04)", "conduction_bottom_at": "near k = (0.15, 0, 0)", "least_direct_gap_eV": 1.87, "least_direct_gap_at": "near k = (0.25, 0, 0)", "band_gap_with_spin_orbit_eV": 1.85}, "structure": {"cell": {"a": 10.036, "b": 20.604, "c": 3.699}, "sites": [["Cs", "4g", 0.2202, 0.1935, 0], ["Si", "4g", 0.1123, 0.9861, 0], ["Si", "4g", 0.1733, 0.8767, 0], ["Si", "4h", 0.0921, 0.4656, 0.5], ["As", "4g", 0.0865, 0.3925, 0], ["As", "4h", 0.0975, 0.8186, 0.5], ["As", "4h", 0.2189, 0.0371, 0.5]], "relaxed_in": "r²SCAN+rVV10", "starting_structure": "a guess, made by putting other elements into another crystal's structure, and relaxing or resizing it with learned potentials"}, "ground_state": {"method": "r²SCAN+rVV10", "program": "dft", "energy_above_hull_meV_per_atom": 0, "band_gap_eV": 1.49, "magnetic_order": "none"}, "notes_on_the_results": {"notes": ["At their nearest, the two edges' k-points lie 0.13 Å⁻¹ apart.", "Spin–orbit coupling doesn't change the gap in r²SCAN on this structure, and so is taken not to change HSE06's."]}, "run_times": {"this_property": ["HSE06 single point with band energies (28 atoms, 18 k-points, bands at 10 k-points): 1.7 min on 32 vCPUs (Intel Xeon).", "r²SCAN single point (28 atoms, 12 k-points): 22 s on 4 vCPUs (Intel Xeon).", "r²SCAN single point (28 atoms, 48 k-points): 13 s on 16 vCPUs (Intel Xeon).", "r²SCAN single point with band energies, 3 runs (28 atoms, 12 k-points): from 16 s (bands at 27 k-points) to 30 s (bands at 44 k-points) on 16 vCPUs (Intel Xeon), summing to 65 s.", "r²SCAN+SOC single point with band energies (28 atoms, 12 k-points, with a search for the band edges over many further k-points): 43 s on 16 vCPUs (Intel Xeon).", "Together these used 89 vCPU-minutes.", "Of these, the runs added for a study of the band edges with spin–orbit coupling (methods run: r²SCAN, r²SCAN+SOC) used 34 vCPU-minutes.", "A calculation may also rest on runs that weren't added for it."]}}